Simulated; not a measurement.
{"formula": "Fr2Na3I5", "space_group": "C2/m", "property": "Bader charges", "method": {"name": "r²SCAN+rVV10, with Bader's analysis of the density", "program": "our DFT code", "known_error": "In our tests on over 100 crystals, our DFT code's and VASP's mean charges of an element differed by 0.01 e in the median, and by about 0.3 e at most, in perchlorates, where our DFT code's match a calculation with all the electrons."}, "notes": ["A Bader charge is not an oxidation state: in a salt it's usually smaller, and in an alloy it also counts how the atoms share the space.", "Our own script averages the atoms' charges, and gives any maximum of the density on a bond between two like atoms of a non-metal or metalloid to those atoms.", "The values leave out spin–orbit coupling.", "The remaining notes are on the crystal's structure and ground state.", "Nearly all the compounds of Fr from which the hull is built are copies of like elements' compounds, so a missing competing phase is likelier than usual.", "The gap of a halide in r²SCAN+rVV10 is typically 25 to 35% too narrow, by our tests.", "With spin–orbit coupling a gap in r²SCAN+rVV10 is usually too narrow, so it needn't be nearer the real one than the gap without."], "structure": {"cell": {"a": 17.326, "b": 4.941, "c": 12.301, "beta": 124.74}, "sites": [["Fr", "4i", 0.1745, 0, 0.7701], ["Na", "2a", 0, 0, 0], ["Na", "4i", 0.3845, 0, 0.6214], ["I", "2d", 0, 0.5, 0.5], ["I", "4i", 0.1887, 0, 0.3142], ["I", "4i", 0.4236, 0, 0.0884]], "relaxed_in": "r²SCAN+rVV10", "starting_structure": "a guess, made by putting other elements into another crystal's structure, with its cell estimated from like compounds, by learned potentials and a fit to DFT's volumes"}, "values": {"mean_charges_e": {"Fr": 0.82, "Na": 0.87, "I": -0.85}, "mean_basin_volumes_Å3": {"Fr": 45.3, "Na": 10.9, "I": 60.0}}, "ground_state": {"method": "r²SCAN+rVV10", "program": "our DFT code", "energy_above_hull_meV_per_atom": 40, "magnetic_order": "none"}, "notes_on_the_results": {"notes": ["The basins leave out 2% of the cell, where the density is under 0.001 electrons per bohr³."]}, "run_times": {"this_property": ["Our DFT code, r²SCAN+rVV10 single point with Bader charges (10 atoms, 108 k-points): 31 s on 16 vCPUs (Intel Xeon)."]}}